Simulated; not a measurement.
{"series": "Adsorption of EtCOOH on metals with adsorbed O", "what_changes": "the metal, with its usual cover of O", "about": "These values are gathered from the members' own records, and the series may have further members that aren't given here. A pair of members is compared in the methods that have both. The methods disagree on it if two put it in opposite orders, each by more than any stated margin, and it's otherwise too close to tell if one is within that margin. Signs are counted likewise. A percentage is null where the mean size is within the margin. Agreement between methods doesn't show that they're right.", "quantities": [{"quantity": "adsorption energy, in eV", "methods_and_checks": ["Plane-wave PAW DFT, with one adsorbate in a periodic slab's cell. A learned potential proposed the poses, r²SCAN+rVV10 relaxed the best, and the other functionals took its lowest structure, which they relaxed again on metals and left as it was elsewhere, so another form may be lower in them. Each value is for the lowest structure found in which the adsorbate stays whole, counted from the clean slab and the free adsorbate, and is negative for binding. A member that reacted in every start, or in effect in its lowest structure, is missing. Reactions weren't searched for and no barrier was calculated, so a member with no remark on a lower product may be only metastable too. Members can also differ in their cell, as each one's coverage shows, and unlike surfaces in their slab's thickness and in how fully they're ended."], "members": [{"member": "Mo(110), with half a layer of O in threefold hollows (2×1)", "note": "0.9 per nm²; O bonded to the surface's Mo at 2.18 Å, hydrogen-bonded; its class is unchecked against measurements", "r²SCAN+rVV10": -1.54, "rev-vdW-DF2": -1.35, "vdW-DF2": -1.06}, {"member": "Ru(0001), with a quarter layer of O in hcp hollows (2×2)", "note": "1.0 per nm²; O bonded to the surface's Ru at 2.12 Å, hydrogen-bonded; its class is unchecked against measurements", "r²SCAN+rVV10": -1.48, "rev-vdW-DF2": -1.26, "vdW-DF2": -1.05}, {"member": "W(110), with half a layer of O in threefold hollows (2×1)", "note": "0.9 per nm²; O bonded to the surface's W at 2.19 Å, hydrogen-bonded; its class is unchecked against measurements", "r²SCAN+rVV10": -1.39, "rev-vdW-DF2": -1.21, "vdW-DF2": -0.92}, {"member": "Ir(111), with a quarter layer of O in fcc hollows (2×2)", "note": "1.0 per nm²; O bonded to the surface's Ir at 2.11 Å, hydrogen-bonded; the search also met a lower product of a reaction, at -1.53 eV in r²SCAN+rVV10; its class is unchecked against measurements", "r²SCAN+rVV10": -1.32, "rev-vdW-DF2": -1.09, "vdW-DF2": -0.82}], "agreement": {"margin": 0.05, "all methods": {"on_each_member's_sign": {"agree": 4, "disagree": 0}, "on_each_pair's_order": {"agree": 4, "disagree": 0, "too_close_to_tell": 2}}, "rev-vdW-DF2 against r²SCAN+rVV10": {"on_each_member's_sign": {"agree": 4, "disagree": 0}, "on_each_pair's_order": {"agree": 5, "disagree": 0, "too_close_to_tell": 1}, "mean_difference": 0.205, "mean_absolute_difference_as_percent_of_the_mean_size": 14.3, "mean_absolute_difference_in_changes_between_members_as_percent_of_their_mean_size": 24.0}, "vdW-DF2 against r²SCAN+rVV10": {"on_each_member's_sign": {"agree": 4, "disagree": 0}, "on_each_pair's_order": {"agree": 5, "disagree": 0, "too_close_to_tell": 1}, "mean_difference": 0.47, "mean_absolute_difference_as_percent_of_the_mean_size": 32.8, "mean_absolute_difference_in_changes_between_members_as_percent_of_their_mean_size": 29.3}}}]}